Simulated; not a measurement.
{"formula": "Zr2NbAl", "space_group": "Cmcm", "property": "Bader charges", "method": {"name": "r²SCAN, with Bader's analysis of the density", "program": "our DFT code", "known_error": "In our tests on over 100 crystals, our DFT code's and VASP's mean charges of an element differed by 0.01 e in the median, and by about 0.3 e at most, in perchlorates, where our DFT code's match a calculation with all the electrons."}, "notes": ["A Bader charge is not an oxidation state: in a salt it's usually smaller, and in an alloy it also counts how the atoms share the space.", "Our own script averages the atoms' charges, and gives any maximum of the density on a bond between two like atoms of a non-metal or metalloid to those atoms.", "Electrons between the atoms, as in an electride, count as an atom's unless the density has a maximum there."], "structure": {"cell": {"a": 6.419, "b": 9.991, "c": 4.941}, "sites": [["Zr", "8g", 0.2385, 0.1032, 0.25], ["Nb", "4c", 0, 0.3607, 0.25], ["Al", "4c", 0, 0.8379, 0.25]], "relaxed_in": "r²SCAN", "starting_structure": "a guess, made by putting other elements into another crystal's structure, and relaxing or resizing it with learned potentials"}, "values": {"mean_charges_e": {"Zr": 0.81, "Nb": -0.6, "Al": -1.01}, "mean_basin_volumes_Å3": {"Zr": 17.4, "Nb": 22.9, "Al": 21.6}}, "ground_state": {"method": "r²SCAN", "program": "our DFT code", "energy_above_hull_meV_per_atom": 50, "magnetic_order": "none"}, "run_times": {"this_property": ["Our DFT code, r²SCAN single point with Bader charges (8 atoms, 576 k-points): 24 s on 4 vCPUs (AMD EPYC)."]}}